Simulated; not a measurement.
{"material": "I4₁/a SrMoO₄(001) on P-3m1 SrMg₂As₂(0001)", "family": "junctions of semiconductors and insulators", "design": {"substrate": "SrMg2As2", "film": "SrMoO4", "fit": 1}, "method": "One abrupt interface between two stoichiometric slabs in vacuum, at 0 K, with the film strained to the substrate. Indices are on the axes of each space group's standard setting. Each crystal was relaxed beforehand in r²SCAN+rVV10 in VASP. The learned potential PET-MAD ranked its faces and endings, and with D3 chose the arrangement, and but for magnetic metals and some other magnets set the film's thinning and inner displacements and each slab's far face, which DFT holds as they are. r²SCAN+rVV10 in our DFT code (PAW, 480 eV, dipole correction) relaxed up to 6 Å on each side of the interface, and the same atoms of each slab alone, for up to three pairs of endings. The values are those of the pair with the highest work of separation less the cost of its two cuts, which is the potential's less what the bare slabs gain in DFT. Band edges are those of the unstrained bulk crystals in HSE06, plus any spin–orbit shift from r²SCAN in VASP, lined up by the atoms' potentials in each slab's middle, and followed to the interface along any field there.", "check_against_measurements": {"summary": "The valence offsets were compared with published measurements on 103 pairs, whatever face was measured, and the conduction offsets on 40, many of them derived from measured gaps. They were 0.91 and 0.93 eV off (root mean square). Half of the valence offsets were within 0.38 eV, but 19 missed by over 1 eV, and the worst by 3.9 eV. Sorted afterwards, those with a face that is said to be made neutral by a partly filled plane, or with a warning of a field, did no better than predicting no change, and those with a gap of over 6 eV were about 1.2 eV off. The work and the dipole are unchecked. About a fifth of the library was added after this comparison: most of its magnets, ordered alloys and semimetals, every crystal of over 24 atoms, and those with Pr, Nd or a noble gas.", "properties": {"valence offset": {"bar": "missed, with a mean error in a change of 0.92 eV, against a bar of 0.35 and 1.76 for predicting no change", "least_change_taken_as_resolved": "0.95 eV"}, "conduction offset": {"bar": "missed, with a mean error in a change of 0.70 eV, against a bar of 0.35 and 1.42 for predicting no change", "least_change_taken_as_resolved": "0.95 eV"}}}, "known_limit": "Our DFT code often warns that a k-mesh, which is shifted off Γ, lacks the crystal's symmetry. For 107 bulk crystals with that warning, the HSE06 gaps were within 0.1 eV of VASP's. Its effect on the slabs is untested.", "warnings": ["Nothing tests how far the two crystals would react in time, or whether this interface could be grown. Other faces, endings or oxygen contents can give very different values."], "substrate": {"formula": "SrMg2As2", "space_group": "P-3m1", "lattice_lengths_A": [4.402, 4.402, 7.389], "face": "(0001)", "cells_in_the_ending": 1, "outer_planes_before_relaxing": "Mg, As at 0.8 Å, Sr at 2.7 Å", "on_the_relaxed_bare_face": "each element's outermost atom lies at a depth of 0.0 Å for Mg, 0.6 Å for As and 2.6 Å for Sr", "hse06_gap_eV": 1.86, "r2scan_rvv10_gap_without_spin_orbit_coupling_eV": 1.7, "spin_orbit_coupling_included": true, "bare_ionisation_energy_eV": 4.19, "bare_electron_affinity_eV": 2.33}, "film": {"formula": "SrMoO4", "space_group": "I4_1/a", "lattice_lengths_A": [5.392, 5.392, 11.893], "face": "(001)", "cells_in_the_ending": 1, "outer_planes_before_relaxing": "O₂, SrMo at 1.0 Å, O₂ at 2.0 Å, O₂ at 3.0 Å", "on_the_relaxed_bare_face": "each element's outermost atom lies at a depth of 0.0 Å for O, 0.9 Å for Sr and 1.0 Å for Mo", "note": "The lattice lengths are the unstrained crystal's, and the bare levels the strained film's.", "hse06_gap_eV": 5.18, "r2scan_rvv10_gap_without_spin_orbit_coupling_eV": 4.1, "spin_orbit_coupling_included": true, "bare_ionisation_energy_eV": 8.14, "bare_electron_affinity_eV": 2.96}, "fit": "3 cells of SrMoO₄(001) on 5 of SrMg₂As₂(0001), with [110] along [1-100], in 83.9 Å² and 201 atoms; the film is strained by +0.0% and −3.8% in the plane and +2.0% along its normal", "values": {"valence_offset_eV": -4.14, "conduction_offset_eV": -0.82, "work_of_separation_J_per_m2": 0.92, "shortest_distance_across_A": 1.98, "interface_dipole_eV": -0.19, "alignment": "staggered (type II), with the lower conduction edge in SrMoO₄ and the higher valence edge in SrMg₂As₂"}, "standard_errors": {}, "definitions": {"valence_offset_eV": "The film's valence edge less the substrate's.", "conduction_offset_eV": "The film's conduction edge less the substrate's.", "work_of_separation_J_per_m2": "The energy to part the interface into two relaxed slabs, with the film still strained.", "shortest_distance_across_A": "The shortest distance between an atom of the substrate and one of the film.", "interface_dipole_eV": "How far joining raises the film's levels against the substrate's, from where a common vacuum level puts them."}, "search": ["the learned potential PET-MAD, with D3's dispersion, relaxed 32 placings, and has a work of separation of 0.98 J/m² for this one", "SrMg₂As₂ ends, before relaxing and in one cell of its face, in Mg, As at 0.8 Å, Sr at 2.7 Å", "SrMoO₄ ends, before relaxing and in one cell of its face, in O₂, SrMo at 1.0 Å, O₂ at 2.0 Å, O₂ at 3.0 Å"], "other_endings": [], "bonding": "shortest distance across 1.98 Å (O–Mg, the film's atom first); contacts within 1.17 times their covalent radii and 0.7 Å of both atoms' shortest: O–Mg 7.2 per nm² at 1.98–2.39 Å, Mo–As 1.2 per nm² at 2.86 Å, Sr–As 2.4 per nm² at 3.36–3.67 Å", "structure": {"cell_A": [[0.0, 7.624, 0.0], [-11.005, -3.812, 0.0], [0.0, 0.0, 56.0]], "symbols": "Mg As Sr As Mg Mg As Sr As Mg Mg As Sr As Mg Mg As Sr As Mg Mg As Sr As Mg Mg As Sr As Mg Mg As Sr As Mg Mg As Sr As Mg Mg As Sr As Mg Mg As Sr As Mg Mg As Sr As Mg Mg As Sr As Mg Mg As Sr As Mg Mg As Sr As Mg Mg As Sr As Mg O O Sr Mo O O O O Sr Mo O O O O Sr Mo O O O O Sr Mo O O O O Sr Mo O O O O Sr Mo O O O O Sr Mo O O O O Sr Mo O O O O Sr Mo O O O O Sr Mo O O O O Sr Mo O O O O Sr Mo O O O O Sr Mo O O O O Sr Mo O O O O Sr Mo O O O O Sr Mo O O O O Sr Mo O O O O Sr Mo O O O O Sr Mo O O O O Sr Mo O O O O Sr Mo O O", "substrate_atoms": 75, "positions_from_the_learned_potential_A": [[-6.61, 1.27, 6.98], [-8.81, 2.54, 7.57], [-8.8, 0.0, 9.58], [-6.6, 1.27, 11.5], [-8.8, 2.54, 12.3], [-6.6, 1.27, 14.2], [-8.8, 2.54, 15.01], [-8.8, -0.0, 16.95], [-6.6, 1.27, 18.89], [-8.8, 2.54, 19.69], [-6.6, 1.27, 21.59], [-8.8, 2.55, 22.35], [-8.79, 0.04, 24.27], [-6.64, 1.19, 26.32], [-8.73, 2.7, 26.91], [-2.21, 1.27, 6.98], [-4.4, 2.54, 7.57], [-4.4, 0.0, 9.58], [-2.2, 1.27, 11.5], [-4.4, 2.54, 12.3], [-2.2, 1.27, 14.2], [-4.4, 2.54, 15.01], [-4.4, -0.0, 16.95], [-2.2, 1.27, 18.89], [-4.4, 2.54, 19.69], [-2.2, 1.27, 21.59], [-4.4, 2.53, 22.4], [-4.4, -0.04, 24.43], [-2.13, 1.26, 26.35], [-4.43, 2.44, 27.02], [-4.41, 5.09, 6.98], [-6.61, -1.27, 7.57], [-6.6, 3.82, 9.58], [-4.4, 5.08, 11.5], [-6.6, -1.27, 12.3], [-4.4, 5.08, 14.2], [-6.6, -1.27, 15.01], [-6.6, 3.81, 16.95], [-4.4, 5.08, 18.89], [-6.6, -1.27, 19.69], [-4.4, 5.08, 21.59], [-6.58, -1.27, 22.37], [-6.57, 3.79, 24.32], [-4.45, 5.03, 26.47], [-6.8, -1.36, 26.99], [-8.81, -2.54, 6.98], [-0.0, 2.54, 7.57], [-11.0, -3.81, 9.58], [-8.8, -2.54, 11.5], [-0.0, 2.54, 12.3], [-8.8, -2.54, 14.2], [-0.0, 2.54, 15.01], [0.0, 0.0, 16.95], [-8.8, -2.54, 18.89], [-0.0, 2.54, 19.69], [-8.8, -2.54, 21.59], [-0.01, 2.55, 22.35], [-0.06, 0.01, 24.29], [-8.87, -2.52, 25.93], [-10.93, -1.13, 26.91], [-0.0, 5.09, 6.98], [-2.2, 6.36, 7.57], [-2.2, 3.82, 9.58], [-0.0, 5.08, 11.5], [-2.2, 6.35, 12.3], [-0.0, 5.08, 14.2], [-2.2, 6.35, 15.01], [-2.2, 3.81, 16.95], [-0.0, 5.08, 18.89], [-2.2, 6.35, 19.69], [-0.0, 5.08, 21.59], [-2.22, 6.35, 22.38], [-2.21, 3.82, 24.4], [-10.94, 1.34, 26.08], [-2.16, 6.34, 27.13], [-1.98, 0.52, 49.02], [-6.5, 1.06, 49.02], [-4.24, 0.79, 48.01], [-4.24, 4.6, 48.01], [-3.92, 3.1, 47.08], [-4.56, -1.52, 47.09], [-2.76, 0.35, 46.0], [-5.72, 1.24, 46.0], [-2.4, 2.7, 45.05], [-6.07, 2.7, 45.05], [-4.67, 3.07, 44.04], [-3.8, 6.14, 44.04], [-5.62, 0.4, 43.0], [-2.85, 1.18, 43.0], [-4.23, 4.6, 42.0], [-4.24, 0.79, 41.98], [-3.88, -0.65, 41.01], [-4.59, 2.24, 41.01], [-6.42, 0.33, 39.97], [-2.04, 1.25, 39.96], [-6.07, 2.7, 38.97], [-2.4, 2.7, 38.99], [-4.68, -0.72, 37.97], [-3.79, 2.31, 37.97], [-1.96, 0.4, 36.93], [-6.51, 1.18, 36.93], [-4.23, 0.79, 35.93], [-4.24, 4.6, 35.91], [-3.88, 3.16, 34.94], [-4.59, -1.57, 34.94], [-2.75, 0.33, 33.89], [-5.73, 1.26, 33.81], [-2.39, 2.71, 33.0], [-6.08, 2.69, 32.84], [-4.64, 2.98, 31.84], [-3.8, 6.16, 31.91], [-5.68, 0.36, 30.85], [-2.76, 1.18, 31.02], [-4.18, 4.74, 29.85], [-4.19, 0.88, 30.04], [-3.7, -0.46, 29.02], [-4.5, 2.33, 29.03], [-9.32, 0.52, 49.02], [-2.83, 4.87, 49.02], [-0.57, 4.6, 48.01], [-0.57, 0.79, 48.01], [-0.25, 6.92, 47.08], [-0.89, 2.29, 47.09], [-10.09, 0.35, 46.0], [-2.05, 5.05, 46.0], [-9.74, 2.7, 45.05], [-2.4, 6.51, 45.05], [-1.01, 6.88, 44.04], [-0.13, 2.32, 44.04], [-1.96, 4.21, 43.0], [-10.18, 1.18, 43.0], [-0.57, 0.79, 42.0], [-0.57, 4.6, 41.98], [-0.21, 3.16, 41.01], [-0.92, 6.05, 41.01], [-2.75, 4.14, 39.97], [-9.38, 1.25, 39.96], [-2.4, 6.51, 38.97], [-9.74, 2.7, 38.99], [-1.01, 3.09, 37.97], [-0.12, 6.12, 37.97], [-9.29, 0.4, 36.93], [-2.85, 4.99, 36.93], [-0.57, 4.6, 35.93], [-0.57, 0.79, 35.91], [-0.21, 6.97, 34.94], [-0.92, 2.24, 34.94], [-10.09, 0.33, 33.78], [-2.04, 5.07, 33.88], [-9.73, 2.7, 32.94], [-2.4, 6.52, 32.93], [-0.98, 6.83, 31.9], [-0.15, 2.39, 31.83], [-1.99, 4.11, 30.88], [-10.15, 1.29, 30.67], [-0.68, 0.69, 29.89], [-0.61, 4.52, 29.87], [-0.18, 3.05, 28.92], [-1.28, 5.89, 28.95], [-5.65, 4.33, 49.02], [-10.17, -2.75, 49.02], [-7.91, 4.6, 48.01], [-7.91, 0.79, 48.01], [-7.59, -0.71, 47.08], [-8.23, 2.29, 47.09], [-6.43, 4.16, 46.0], [-9.39, -2.57, 46.0], [-6.07, -1.11, 45.05], [-9.74, -1.11, 45.05], [-8.34, -0.74, 44.04], [-7.47, 2.32, 44.04], [-9.29, 4.21, 43.0], [-6.51, 4.99, 43.0], [-7.9, 0.79, 42.0], [-7.9, 4.6, 41.98], [-7.55, 3.16, 41.01], [-8.26, -1.57, 41.01], [-10.09, -3.48, 39.97], [-5.71, 5.06, 39.96], [-9.74, -1.11, 38.97], [-6.07, -1.11, 38.99], [-8.35, 3.09, 37.97], [-7.46, -1.5, 37.97], [-5.62, 4.21, 36.93], [-10.18, -2.63, 36.93], [-7.9, 4.6, 35.93], [-7.9, 0.79, 35.91], [-7.55, -0.65, 34.94], [-8.26, 2.24, 34.94], [-6.43, 4.12, 33.81], [-9.35, -2.55, 33.79], [-6.08, -1.13, 32.95], [-9.72, -1.11, 32.82], [-8.31, -0.74, 31.8], [-7.52, 2.34, 31.82], [-9.39, -3.17, 30.83], [-6.44, 4.74, 30.88], [-7.85, 0.82, 29.82], [-7.9, 4.62, 29.9], [-7.97, 3.19, 28.83], [-7.76, -1.54, 28.88]], "relaxed_positions_A": [[-6.61, 1.27, 6.98], [-8.81, 2.54, 7.57], [-8.8, 0.0, 9.58], [-6.6, 1.27, 11.5], [-8.8, 2.54, 12.3], [-6.6, 1.27, 14.2], [-8.8, 2.54, 15.01], [-8.8, 0.0, 16.95], [-6.6, 1.27, 18.89], [-8.8, 2.54, 19.69], [-6.6, 1.27, 21.59], [-8.82, 2.54, 22.39], [-8.78, 0.01, 24.29], [-6.65, 1.16, 26.32], [-8.63, 2.73, 26.99], [-2.21, 1.27, 6.98], [-4.4, 2.54, 7.57], [-4.4, 0.0, 9.58], [-2.2, 1.27, 11.5], [-4.4, 2.54, 12.3], [-2.2, 1.27, 14.2], [-4.4, 2.54, 15.01], [-4.4, 0.0, 16.95], [-2.2, 1.27, 18.89], [-4.4, 2.54, 19.69], [-2.2, 1.27, 21.59], [-4.39, 2.53, 22.41], [-4.41, -0.03, 24.38], [-2.14, 1.34, 26.38], [-4.46, 2.45, 27.02], [-4.41, 5.09, 6.98], [-6.61, -1.27, 7.57], [-6.6, 3.82, 9.58], [-4.4, 5.08, 11.5], [-6.6, -1.27, 12.3], [-4.4, 5.08, 14.2], [-6.6, -1.27, 15.01], [-6.6, 3.81, 16.95], [-4.4, 5.08, 18.89], [-6.6, -1.27, 19.69], [-4.4, 5.08, 21.59], [-6.59, -1.27, 22.39], [-6.58, 3.78, 24.29], [-4.46, 5.03, 26.42], [-6.76, -1.38, 26.99], [-8.81, -2.54, 6.98], [-0.0, 2.54, 7.57], [-11.0, -3.81, 9.58], [-8.8, -2.54, 11.5], [0.0, 2.54, 12.3], [-8.8, -2.54, 14.2], [0.0, 2.54, 15.01], [0.0, 0.0, 16.95], [-8.8, -2.54, 18.89], [0.0, 2.54, 19.69], [-8.8, -2.54, 21.59], [-0.02, 2.55, 22.41], [-0.08, 0.0, 24.35], [-8.84, -2.56, 25.96], [-10.85, -1.25, 26.94], [-0.0, 5.09, 6.98], [-2.2, 6.36, 7.57], [-2.2, 3.82, 9.58], [0.0, 5.08, 11.5], [-2.2, 6.35, 12.3], [0.0, 5.08, 14.2], [-2.2, 6.35, 15.01], [-2.2, 3.81, 16.95], [0.0, 5.08, 18.89], [-2.2, 6.35, 19.69], [0.0, 5.08, 21.59], [-2.21, 6.34, 22.42], [-2.22, 3.83, 24.43], [-10.98, 1.35, 26.65], [-2.41, 6.54, 27.26], [-1.95, 0.55, 48.92], [-6.48, 1.09, 48.92], [-4.22, 0.82, 47.91], [-4.22, 4.63, 47.91], [-3.89, 3.13, 46.98], [-4.53, -1.49, 46.98], [-2.73, 0.37, 45.9], [-5.7, 1.26, 45.9], [-2.38, 2.72, 44.95], [-6.04, 2.73, 44.95], [-4.65, 3.1, 43.94], [-3.77, 6.16, 43.94], [-5.6, 0.43, 42.9], [-2.82, 1.21, 42.9], [-4.21, 4.63, 41.9], [-4.21, 0.82, 41.88], [-3.85, -0.63, 40.9], [-4.56, 2.26, 40.91], [-6.4, 0.36, 39.87], [-2.02, 1.28, 39.86], [-6.04, 2.72, 38.87], [-2.37, 2.73, 38.89], [-4.65, -0.7, 37.87], [-3.76, 2.34, 37.87], [-1.93, 0.43, 36.83], [-6.49, 1.21, 36.83], [-4.21, 0.82, 35.83], [-4.21, 4.63, 35.81], [-3.85, 3.19, 34.84], [-4.56, -1.55, 34.84], [-2.75, 0.4, 33.84], [-5.74, 1.29, 33.78], [-2.35, 2.78, 32.8], [-6.06, 2.7, 32.77], [-4.6, 2.96, 31.79], [-3.75, 6.12, 31.86], [-5.73, 0.47, 30.9], [-2.79, 1.08, 30.96], [-4.03, 4.81, 29.75], [-4.27, 0.95, 30.0], [-4.0, -0.36, 28.88], [-4.54, 2.43, 29.03], [-9.29, 0.55, 48.92], [-2.81, 4.9, 48.92], [-0.55, 4.63, 47.91], [-0.55, 0.82, 47.91], [-0.23, 6.94, 46.98], [-0.87, 2.32, 46.98], [-10.07, 0.37, 45.9], [-2.03, 5.08, 45.9], [-9.71, 2.72, 44.95], [-2.38, 6.54, 44.95], [-0.98, 6.91, 43.94], [-0.1, 2.35, 43.94], [-1.93, 4.24, 42.9], [-10.16, 1.21, 42.9], [-0.54, 0.82, 41.9], [-0.54, 4.63, 41.88], [-0.18, 3.19, 40.9], [-0.9, 6.08, 40.91], [-2.73, 4.17, 39.87], [-9.36, 1.28, 39.86], [-2.37, 6.54, 38.87], [-9.71, 2.73, 38.89], [-0.99, 3.11, 37.87], [-0.09, 6.15, 37.87], [-9.27, 0.43, 36.83], [-2.82, 5.02, 36.83], [-0.54, 4.63, 35.83], [-0.54, 0.82, 35.81], [-0.18, 7.0, 34.84], [-0.9, 2.26, 34.84], [-10.08, 0.34, 33.77], [-2.01, 5.11, 33.83], [-9.72, 2.71, 32.79], [-2.37, 6.57, 32.89], [-0.96, 6.91, 31.9], [-0.12, 2.31, 31.89], [-1.85, 3.86, 30.37], [-10.23, 1.48, 30.37], [-0.62, 0.77, 29.82], [-0.54, 4.6, 29.39], [0.2, 2.98, 28.88], [-1.59, 6.1, 29.02], [-5.62, 4.36, 48.92], [-10.15, -2.73, 48.92], [-7.88, 4.63, 47.91], [-7.88, 0.82, 47.91], [-7.56, -0.68, 46.98], [-8.2, 2.32, 46.98], [-6.4, 4.19, 45.9], [-9.36, -2.55, 45.9], [-6.04, -1.09, 44.95], [-9.71, -1.09, 44.95], [-8.32, -0.71, 43.94], [-7.44, 2.35, 43.94], [-9.27, 4.24, 42.9], [-6.49, 5.02, 42.9], [-7.88, 0.82, 41.9], [-7.88, 4.63, 41.88], [-7.52, 3.19, 40.9], [-8.23, -1.55, 40.91], [-10.06, -3.45, 39.87], [-5.69, 5.09, 39.86], [-9.71, -1.09, 38.87], [-6.04, -1.09, 38.89], [-8.32, 3.11, 37.87], [-7.43, -1.48, 37.87], [-5.6, 4.24, 36.83], [-10.16, -2.61, 36.83], [-7.88, 4.63, 35.83], [-7.88, 0.82, 35.81], [-7.52, -0.63, 34.84], [-8.23, 2.26, 34.84], [-6.37, 4.13, 33.77], [-9.3, -2.56, 33.79], [-6.05, -1.12, 32.84], [-9.7, -1.12, 32.83], [-8.33, -0.69, 31.78], [-7.5, 2.38, 31.77], [-9.31, -3.15, 30.83], [-6.34, 4.76, 30.92], [-7.94, 0.78, 29.73], [-7.8, 4.61, 29.92], [-7.81, 3.19, 28.85], [-7.66, -1.58, 28.87]], "largest_force_eV_per_A": 0.049}, "run_times": ["structure search with the learned potential PET-MAD and D3 (201 atoms): 339 s on 16 vCPUs (AMD EPYC).", "r²SCAN+rVV10 potentials and edges of a bulk crystal in our DFT code, 2 runs (5 to 12 atoms): 5 to 10 s each on 16 vCPUs (AMD EPYC, Intel Xeon).", "HSE06 band edges of a bulk crystal in our DFT code, 2 runs (5 to 12 atoms): 11 to 12 s each on 16 vCPUs (AMD EPYC).", "r²SCAN+rVV10 relaxation of a slab in our DFT code, 3 runs (75 to 201 atoms): 44 to 1,285 s each on 16 vCPUs (AMD EPYC, Intel Xeon).", "r²SCAN+rVV10 single point of a slab in our DFT code, 3 runs (75 to 201 atoms): 126 to 943 s each on 16 vCPUs (AMD EPYC, Intel Xeon)."]}